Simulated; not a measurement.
{"material": "Fd-3m C(100) on Fm-3m NiO(100)", "family": "junctions of semiconductors and insulators", "design": {"substrate": "NiO", "film": "C", "fit": 1}, "method": "One abrupt interface between two stoichiometric slabs in vacuum, at 0 K, with the film strained to the substrate. Indices are on the axes of each space group's standard setting. Each crystal was relaxed beforehand in r²SCAN+rVV10 in VASP. The learned potential PET-MAD ranked its faces and endings, and with D3 chose the arrangement, and but for magnetic metals and some other magnets set the film's thinning and inner displacements and each slab's far face, which DFT holds as they are. r²SCAN+rVV10 in our DFT code (PAW, 480 eV, dipole correction) relaxed up to 6 Å on each side of the interface, and the same atoms of each slab alone, for up to three pairs of endings. The values are those of the pair with the highest work of separation less the cost of its two cuts, which is the potential's less what the bare slabs gain in DFT. A bare slab of diamond, Si, Ge or SiC is then run again, as a single point, from parallel and opposed spins on its atoms that lack a fourth neighbour. If that lowers it by over 0.02 J/m², the joined cell is run from the same start, in both directions. The bare slab is also started with 2 µB on any atom that has only two neighbours, and relaxed from that. A cell that spin lowers by over 0.005 J/m², and leaves with a force of over 0.3 eV/Å, is relaxed again with it, and each cell's lowest state counts. That is done for the first pair of endings, and for any other that trails it by less than the first's bare slabs gain plus 0.15 J/m², and their ranking then counts each joined cell's gain too. Band edges are those of the unstrained bulk crystals in HSE06, plus any spin–orbit shift, lined up by the atoms' potentials in each slab's middle, and followed to the interface along any field there.", "check_against_measurements": {"summary": "The valence offsets were compared with published measurements on 103 pairs, whatever face was measured, and the conduction offsets on 40, many of them derived from measured gaps. They were 0.91 and 0.93 eV off (root mean square). Half of the valence offsets were within 0.38 eV, but 19 missed by over 1 eV, and the worst by 3.9 eV. Sorted afterwards, those with a face that is said to be made neutral by a partly filled plane, or with a warning of a field, did no better than predicting no change, and those with a gap of over 6 eV were about 1.2 eV off. The work and the dipole are unchecked. About a fifth of the library was added after this comparison: most of its magnets, ordered alloys and semimetals, every crystal of over 24 atoms, and those with Pr, Nd or a noble gas.", "properties": {"valence offset": {"bar": "missed, with a mean error in a change of 0.92 eV, against a bar of 0.35 and 1.76 for predicting no change", "least_change_taken_as_resolved": "0.95 eV"}, "conduction offset": {"bar": "missed, with a mean error in a change of 0.70 eV, against a bar of 0.35 and 1.42 for predicting no change", "least_change_taken_as_resolved": "0.95 eV"}}}, "known_limit": "Our DFT code often warns that a k-mesh, which is shifted off Γ, lacks the crystal's symmetry. For 107 bulk crystals with that warning, the HSE06 gaps were within 0.1 eV of VASP's. Its effect on the slabs is untested.", "warnings": ["HSE06 can miss a magnet's gap by over 1 eV. It makes those of iron(III)'s and chromium(III)'s oxides too wide, and those of manganese(II)'s compounds too narrow.", "Nothing tests how far the two crystals would react in time, or whether this interface could be grown. Other faces, endings or oxygen contents can give very different values."], "caution": "Some of these results are doubtful; see the notes after them.", "substrate": {"formula": "NiO", "space_group": "Fm-3m", "lattice_lengths_A": [4.149, 4.149, 4.149], "face": "(100)", "cells_in_the_ending": 1, "outer_planes_before_relaxing": "Ni₂O₂, Ni₂O₂ at 2.1 Å", "on_the_relaxed_bare_face": "each element's outermost atom lies at a depth of 0.0 Å for O and 0.0 Å for Ni", "space_group_note": "The group is that without the spins. The cell was relaxed in a magnetic order of lower symmetry.", "hse06_gap_eV": 4.62, "r2scan_rvv10_gap_without_spin_orbit_coupling_eV": 2.4, "spin_orbit_coupling_included": false, "bare_ionisation_energy_eV": 6.06, "bare_electron_affinity_eV": 1.44}, "film": {"formula": "C", "space_group": "Fd-3m", "lattice_lengths_A": [3.559, 3.559, 3.559], "face": "(100)", "cells_in_the_ending": 1, "outer_planes_before_relaxing": "C, C at 0.9 Å, C at 1.8 Å, C at 2.7 Å", "note": "The lattice lengths are the unstrained crystal's, and the bare levels the strained film's.", "hse06_gap_eV": 5.3, "r2scan_rvv10_gap_without_spin_orbit_coupling_eV": 4.34, "spin_orbit_coupling_included": false, "bare_ionisation_energy_eV": 6.79, "bare_electron_affinity_eV": 1.49}, "fit": "5 cells of C(100) on 2 of NiO(100), with [031] along [01-1], in 34.4 Å² and 162 atoms; the film is strained by +4.4% and +4.2% in the plane and −1.0% along its normal", "values": {"valence_offset_eV": 0.31, "conduction_offset_eV": 1.0, "work_of_separation_J_per_m2": null, "shortest_distance_across_A": 1.43, "interface_dipole_eV": 1.04, "alignment": "staggered (type II), with the lower conduction edge in NiO and the higher valence edge in C"}, "standard_errors": {}, "definitions": {"valence_offset_eV": "The film's valence edge less the substrate's.", "conduction_offset_eV": "The film's conduction edge less the substrate's.", "work_of_separation_J_per_m2": "The energy to part the interface into two relaxed slabs, with the film still strained.", "shortest_distance_across_A": "The shortest distance between an atom of the substrate and one of the film.", "interface_dipole_eV": "How far joining raises the film's levels against the substrate's, from where a common vacuum level puts them."}, "search": ["NiO ends, before relaxing and in one cell of its face, in Ni₂O₂, Ni₂O₂ at 2.1 Å", "C ends, before relaxing and in one cell of its face, in C, C at 0.9 Å, C at 1.8 Å, C at 2.7 Å", "the far face of C, away from the interface, is capped with hydrogen, which the count of atoms includes", "the potential has no spin, and was given Mg in place of Ni"], "other_endings": [], "bonding": "shortest distance across 1.43 Å (C–O, the film's atom first); contacts within 1.17 times their covalent radii and 0.7 Å of both atoms' shortest: C–O 2.9 per nm² at 1.43 Å, C–Ni 11.6 per nm² at 1.94–2.20 Å", "magnetism": ["bulk NiO is antiferromagnetic, with 1.6 µB on Ni, which came lowest from 3 collinear starts in VASP's r²SCAN before it was relaxed, by 170 meV for each magnetic atom; longer and non-collinear orders weren't tried, and the real crystal's may differ", "in our DFT code's spheres, which differ from VASP's, its magnetic atoms nearest the interface have 1.3 to 1.5 µB on Ni, against 1.6 µB on Ni at the bare face; inside the slab they have 1.6 µB on Ni", "NiO's cells are counted as magnetic ones, and its slab's moments needn't cancel", "in their lowest states, the joined cell has 0.0 µB, and its parts 2.0"], "moments_of_the_structures_atoms_bohr_magnetons": [1.56, 0.06, -1.56, -0.06, 1.58, -0.03, -1.58, 0.03, 1.56, -0.0, -1.57, 0.0, 1.57, -0.0, -1.57, 0.0, 1.57, -0.0, -1.57, 0.0, 1.57, -0.0, -1.57, -0.0, 1.57, -0.01, -1.57, 0.01, 1.54, -0.02, -1.54, 0.03, 1.33, -0.06, -1.45, 0.1, 1.56, 0.06, -1.56, -0.06, 1.58, -0.03, -1.58, 0.03, 1.56, -0.0, -1.57, -0.0, 1.57, -0.0, -1.57, 0.0, 1.57, 0.0, -1.57, 0.0, 1.56, 0.0, -1.57, -0.0, 1.56, -0.01, -1.56, -0.04, 1.54, 0.0, -1.52, -0.03, 1.38, -0.0, -1.51, 0.06, -0.0, 0.0, -0.0, -0.0, -0.0, -0.0, -0.0, -0.0, 0.0, -0.0, 0.0, -0.0, 0.0, 0.02, -0.01, 0.11, 0.0, -0.0, 0.0, 0.0, -0.0, -0.0, -0.0, -0.0, -0.0, -0.0, -0.0, 0.0, -0.0, 0.0, 0.0, 0.01, -0.02, 0.04, -0.0, -0.0, 0.0, -0.0, -0.0, -0.0, -0.0, -0.0, -0.0, -0.0, -0.0, -0.0, -0.0, 0.0, -0.0, -0.0, -0.01, -0.01, 0.0, -0.0, 0.0, 0.0, -0.0, -0.0, -0.0, -0.0, -0.0, -0.0, -0.0, 0.0, -0.0, 0.0, 0.0, 0.01, -0.0, -0.01, 0.0, -0.0, -0.0, 0.0, -0.0, -0.0, -0.0, -0.0, -0.0, -0.0, -0.0, 0.0, 0.0, 0.0, 0.0, -0.0, -0.0, -0.03, 0.0, -0.0], "structure": {"cell_A": [[0.0, 5.862, 0.0], [-5.873, 0.0, 0.0], [0.0, 0.0, 48.0]], "symbols": "Ni O Ni O Ni O Ni O Ni O Ni O Ni O Ni O Ni O Ni O Ni O Ni O Ni O Ni O Ni O Ni O Ni O Ni O Ni O Ni O Ni O Ni O Ni O Ni O Ni O Ni O Ni O Ni O Ni O Ni O Ni O Ni O Ni O Ni O Ni O Ni O C C C C C C C C C C C C C C C C H H C C C C C C C C C C C C C C C C H H C C C C C C C C C C C C C C C C H H C C C C C C C C C C C C C C C C H H C C C C C C C C C C C C C C C C H H", "substrate_atoms": 72, "positions_from_the_learned_potential_A": [[-2.94, 5.84, 7.25], [-1.47, 1.44, 7.24], [-2.94, 2.91, 7.25], [-1.47, 4.37, 7.24], [-1.47, 1.44, 9.35], [-2.94, 2.91, 9.37], [-1.47, 4.37, 9.35], [-2.94, 5.84, 9.37], [-2.94, 2.91, 11.45], [-1.47, 4.37, 11.47], [-2.94, 5.84, 11.45], [-1.47, 1.44, 11.47], [-1.47, 4.37, 13.56], [-2.94, 5.84, 13.56], [-1.47, 1.44, 13.56], [-2.94, 2.91, 13.56], [-2.94, 5.84, 15.64], [-1.47, 1.45, 15.64], [-2.94, 2.91, 15.64], [-1.47, 4.38, 15.64], [-1.47, 1.45, 17.71], [-2.94, 2.92, 17.71], [-1.47, 4.38, 17.71], [-2.94, 5.85, 17.71], [-2.94, 2.91, 19.83], [-1.47, 4.38, 19.78], [-2.94, 5.85, 19.84], [-1.46, 1.45, 19.78], [-1.48, 4.37, 21.95], [-2.94, 5.85, 21.9], [-1.48, 1.46, 21.96], [-2.93, 2.91, 21.86], [-2.94, 5.84, 24.04], [-1.45, 1.43, 24.03], [-2.9, 2.93, 24.31], [-1.47, 4.39, 23.96], [-0.0, 5.84, 7.25], [-4.41, 1.44, 7.24], [-0.0, 2.91, 7.25], [-4.41, 4.37, 7.24], [-4.41, 1.44, 9.35], [-0.0, 2.91, 9.37], [-4.41, 4.37, 9.35], [-0.0, 5.84, 9.37], [-0.0, 2.91, 11.45], [-4.41, 4.37, 11.47], [-0.0, 5.84, 11.45], [-4.41, 1.44, 11.47], [-4.4, 4.37, 13.56], [-5.87, 5.84, 13.56], [-4.4, 1.44, 13.56], [-5.87, 2.91, 13.56], [-5.87, 5.84, 15.64], [-4.4, 1.45, 15.64], [-5.87, 2.91, 15.64], [-4.4, 4.38, 15.64], [-4.4, 1.45, 17.71], [-5.87, 2.92, 17.71], [-4.4, 4.38, 17.71], [-5.87, 5.85, 17.71], [-5.87, 2.91, 19.84], [-4.4, 4.38, 19.78], [-5.87, 5.85, 19.85], [-4.4, 1.45, 19.78], [-4.39, 4.37, 21.96], [-5.87, 5.85, 21.9], [-4.39, 1.47, 21.96], [-5.87, 2.91, 21.89], [-0.01, 5.83, 24.03], [-4.41, 1.46, 24.03], [-5.87, 2.92, 24.01], [-4.41, 4.38, 24.01], [-2.77, 3.53, 39.77], [-4.01, 3.08, 38.94], [-3.42, 1.9, 38.05], [-2.25, 2.48, 37.17], [-2.83, 3.66, 36.29], [-4.01, 3.07, 35.42], [-3.42, 1.9, 34.54], [-2.25, 2.48, 33.65], [-2.83, 3.66, 32.77], [-4.01, 3.07, 31.89], [-3.42, 1.9, 31.01], [-2.25, 2.48, 30.13], [-2.88, 3.64, 29.24], [-4.04, 3.08, 28.28], [-3.32, 1.82, 27.41], [-2.37, 2.64, 26.59], [-2.96, 3.92, 40.76], [-2.32, 2.63, 40.04], [-0.42, 4.7, 39.77], [-1.66, 4.25, 38.94], [-1.07, 3.07, 38.05], [-5.77, 3.66, 37.17], [-0.48, 4.83, 36.29], [-1.66, 4.24, 35.42], [-1.07, 3.07, 34.54], [-5.77, 3.66, 33.65], [-0.48, 4.83, 32.77], [-1.66, 4.24, 31.89], [-1.07, 3.07, 31.01], [-5.78, 3.65, 30.12], [-0.51, 4.82, 29.3], [-1.78, 4.22, 28.41], [-1.16, 3.1, 27.39], [-0.2, 4.21, 26.81], [-0.62, 5.09, 40.76], [-5.84, 3.8, 40.04], [-1.59, 1.18, 39.77], [-2.84, 0.73, 38.94], [-2.25, 5.42, 38.05], [-1.07, 0.14, 37.17], [-1.66, 1.31, 36.29], [-2.83, 0.73, 35.42], [-2.25, 5.42, 34.54], [-1.07, 0.14, 33.65], [-1.66, 1.31, 32.77], [-2.83, 0.73, 31.89], [-2.25, 5.42, 31.01], [-1.07, 0.14, 30.15], [-1.61, 1.32, 29.24], [-2.72, 0.75, 28.41], [-2.24, 5.41, 27.49], [-0.81, 5.47, 26.81], [-1.79, 1.58, 40.76], [-1.15, 0.28, 40.04], [-5.12, 2.36, 39.77], [-0.49, 1.91, 38.94], [-5.77, 0.73, 38.05], [-4.6, 1.31, 37.17], [-5.18, 2.48, 36.29], [-0.48, 1.9, 35.42], [-5.77, 0.73, 34.54], [-4.6, 1.31, 33.65], [-5.18, 2.48, 32.77], [-0.48, 1.9, 31.89], [-5.77, 0.73, 31.01], [-4.58, 1.32, 30.12], [-5.18, 2.48, 29.18], [-0.46, 1.89, 28.27], [-5.7, 0.62, 27.46], [-4.28, 0.74, 26.82], [-5.31, 2.75, 40.76], [-4.67, 1.46, 40.04], [-3.94, 0.01, 39.77], [-5.19, 5.42, 38.94], [-4.6, 4.25, 38.05], [-3.42, 4.83, 37.17], [-4.01, 0.14, 36.29], [-5.18, 5.42, 35.42], [-4.6, 4.24, 34.54], [-3.42, 4.83, 33.65], [-4.01, 0.14, 32.77], [-5.18, 5.42, 31.89], [-4.6, 4.24, 31.01], [-3.43, 4.83, 30.15], [-3.98, 0.14, 29.3], [-5.18, 5.42, 28.5], [-4.66, 4.34, 27.47], [-3.67, 5.34, 26.82], [-4.14, 0.4, 40.76], [-3.49, 4.97, 40.04]], "relaxed_positions_A": [[-2.94, 5.84, 7.25], [-1.47, 1.44, 7.24], [-2.94, 2.91, 7.25], [-1.47, 4.37, 7.24], [-1.47, 1.44, 9.35], [-2.94, 2.91, 9.37], [-1.47, 4.37, 9.35], [-2.94, 5.84, 9.37], [-2.94, 2.91, 11.45], [-1.47, 4.37, 11.47], [-2.94, 5.84, 11.45], [-1.47, 1.44, 11.47], [-1.47, 4.37, 13.56], [-2.94, 5.84, 13.56], [-1.47, 1.44, 13.56], [-2.94, 2.91, 13.56], [-2.94, 5.84, 15.64], [-1.47, 1.45, 15.64], [-2.94, 2.91, 15.64], [-1.47, 4.38, 15.64], [-1.47, 1.45, 17.71], [-2.94, 2.92, 17.71], [-1.47, 4.38, 17.71], [-2.94, 5.85, 17.71], [-2.93, 2.92, 19.79], [-1.46, 4.39, 19.77], [-2.93, 5.86, 19.78], [-1.46, 1.46, 19.78], [-1.46, 4.42, 21.79], [-2.95, 5.9, 21.86], [-1.46, 1.46, 21.88], [-2.96, 2.9, 21.88], [-2.99, 5.79, 24.02], [-1.45, 1.42, 23.86], [-2.78, 3.03, 24.09], [-1.45, 4.43, 23.7], [-0.0, 5.84, 7.25], [-4.41, 1.44, 7.24], [-0.0, 2.91, 7.25], [-4.41, 4.37, 7.24], [-4.41, 1.44, 9.35], [-0.0, 2.91, 9.37], [-4.41, 4.37, 9.35], [-0.0, 5.84, 9.37], [-0.0, 2.91, 11.45], [-4.41, 4.37, 11.47], [-0.0, 5.84, 11.45], [-4.41, 1.44, 11.47], [-4.4, 4.37, 13.56], [-5.87, 5.84, 13.56], [-4.4, 1.44, 13.56], [-5.87, 2.91, 13.56], [-5.87, 5.84, 15.64], [-4.4, 1.45, 15.64], [-5.87, 2.91, 15.64], [-4.4, 4.38, 15.64], [-4.4, 1.45, 17.71], [-5.87, 2.92, 17.71], [-4.4, 4.38, 17.71], [-5.87, 5.85, 17.71], [-5.87, 2.92, 19.79], [-4.4, 4.39, 19.78], [-5.86, 5.86, 19.79], [-4.4, 1.46, 19.77], [-4.39, 4.4, 21.85], [-5.82, 5.9, 21.89], [-4.39, 1.47, 21.82], [-5.83, 2.9, 21.88], [-0.12, 5.79, 24.14], [-4.41, 1.71, 24.58], [-5.88, 3.02, 23.95], [-4.4, 4.42, 23.81], [-2.59, 4.11, 39.07], [-3.83, 3.66, 38.25], [-3.24, 2.48, 37.35], [-2.06, 3.06, 36.48], [-2.65, 4.23, 35.6], [-3.82, 3.65, 34.72], [-3.24, 2.48, 33.84], [-2.06, 3.06, 32.96], [-2.65, 4.23, 32.08], [-3.82, 3.65, 31.2], [-3.24, 2.48, 30.32], [-2.06, 3.06, 29.44], [-2.69, 4.22, 28.55], [-3.86, 3.66, 27.6], [-3.19, 2.41, 26.76], [-2.18, 3.13, 25.94], [-2.78, 4.5, 40.07], [-2.14, 3.2, 39.35], [-0.24, 5.28, 39.07], [-1.48, 4.83, 38.25], [-0.89, 3.65, 37.35], [-5.59, 4.23, 36.48], [-0.3, 5.41, 35.6], [-1.48, 4.82, 34.72], [-0.89, 3.65, 33.84], [-5.59, 4.23, 32.96], [-0.3, 5.41, 32.08], [-1.48, 4.82, 31.2], [-0.89, 3.65, 30.32], [-5.6, 4.23, 29.43], [-0.31, 5.4, 28.59], [-1.57, 4.81, 27.71], [-0.98, 3.68, 26.7], [0.01, 4.78, 26.08], [-0.43, 5.67, 40.07], [-5.66, 4.38, 39.35], [-1.41, 1.76, 39.07], [-2.65, 1.31, 38.25], [-2.06, 6.0, 37.35], [-0.89, 0.72, 36.48], [-1.48, 1.89, 35.6], [-2.65, 1.3, 34.72], [-2.06, 5.99, 33.84], [-0.89, 0.72, 32.96], [-1.48, 1.89, 32.08], [-2.65, 1.3, 31.2], [-2.06, 5.99, 30.32], [-0.88, 0.72, 29.45], [-1.45, 1.9, 28.55], [-2.58, 1.31, 27.7], [-2.06, 5.99, 26.8], [-0.63, 6.08, 26.11], [-1.61, 2.15, 40.07], [-0.96, 0.86, 39.35], [-4.93, 2.93, 39.07], [-0.3, 2.48, 38.25], [-5.59, 1.31, 37.35], [-4.41, 1.89, 36.48], [-5.0, 3.06, 35.6], [-0.3, 2.48, 34.72], [-5.59, 1.3, 33.84], [-4.41, 1.89, 32.96], [-5.0, 3.06, 32.08], [-0.3, 2.48, 31.2], [-5.59, 1.3, 30.32], [-4.4, 1.9, 29.43], [-5.01, 3.07, 28.49], [-0.28, 2.47, 27.58], [-5.51, 1.21, 26.78], [-4.17, 1.41, 25.96], [-5.13, 3.33, 40.07], [-4.49, 2.03, 39.35], [-3.76, 0.59, 39.07], [-5.0, 6.0, 38.25], [-4.41, 4.82, 37.35], [-3.24, 5.41, 36.48], [-3.82, 0.72, 35.6], [-5.0, 5.99, 34.72], [-4.41, 4.82, 33.84], [-3.24, 5.41, 32.96], [-3.82, 0.72, 32.08], [-5.0, 5.99, 31.2], [-4.41, 4.82, 30.32], [-3.24, 5.41, 29.46], [-3.8, 0.72, 28.6], [-4.97, 6.0, 27.78], [-4.44, 4.92, 26.77], [-3.4, 5.82, 26.0], [-3.96, 0.98, 40.07], [-3.31, 5.55, 39.35]], "largest_force_eV_per_A": 0.176}, "spins_of_the_dangling_bonds": ["from a start with 2 µB on any atom with only two neighbours, and in our DFT code's spheres, the 5 atoms with dangling bonds on C's joining face keep 0.06 to 0.67 µB, of both signs, when it's bare, and 0.01 to 0.11 µB, of both signs, in the joined cell, which started with parallel spins", "spin on the dangling bonds of its joining face lowers C's bare slab by 0.17 J/m², once it's relaxed again", "starting the dangling bonds with spin lowers the joined cell by next to nothing"], "notes_on_the_results": {"warnings": ["Alone, the slab of C has states deep in its gap, as a face that isn't fully reconstructed does. Its bare levels, the dipole and the work may therefore be far from a real surface's, and so may the line-up where the crystals hardly bond.", "Relaxation hadn't settled in the joined cell (0.18 eV/Å).", "The dangling bonds' spins were started only in the collinear ways that the method names, on structures that were found without them. r²SCAN often favours magnetism too much, and the real face may have none.", "The bare face of C has an atom with only two neighbours. Such an atom's two spins can lie parallel or paired at nearly the same energy, with quite different levels."], "why_null": "Values of work_of_separation_J_per_m2 that aren't known to be sound are left out."}, "run_times": ["structure search with the learned potential PET-MAD and D3 (162 atoms): 486 s on 16 vCPUs (Intel Xeon).", "r²SCAN+rVV10 potentials and edges of a bulk crystal in our DFT code, 2 runs (2 to 4 atoms): 7 s each on 16 vCPUs (AMD EPYC).", "HSE06 band edges of a bulk crystal in our DFT code, 2 runs (2 to 4 atoms): 4 to 9 s each on 16 vCPUs (AMD EPYC).", "r²SCAN+rVV10 relaxation of a slab in our DFT code, 5 runs (72 to 162 atoms): 266 to 4,037 s each on 16 vCPUs (AMD EPYC).", "r²SCAN+rVV10 single point of a slab in our DFT code, 3 runs (72 to 162 atoms): 22 to 220 s each on 16 vCPUs (AMD EPYC, Intel Xeon).", "r²SCAN+rVV10 single point of a slab, from further starts of its spins, in our DFT code, 7 runs (90 to 162 atoms): 63 to 738 s each on 16 vCPUs (AMD EPYC, Intel Xeon).", "r²SCAN+rVV10 relaxation of a slab, from further starts of its spins, in our DFT code, 5 runs (90 atoms): 307 to 2,407 s each on 16 vCPUs (Intel Xeon).", "HSE06 band edges of NiO, at listed points and over the zone, in our DFT code (4 atoms): 10 s on 16 vCPUs (AMD EPYC).", "HSE06 band edges of C, at listed points and over the zone, in our DFT code (2 atoms): 6 s on 16 vCPUs (AMD EPYC)."]}